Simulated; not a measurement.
{"title": "Li dissolved in TaB₂", "series": ["Guests in TaB₂, between the sites", "Guests in TaB₂, on the Ta site", "Li in conducting borides, oxides and phosphides, between the sites", "Li in conducting borides, oxides and phosphides, on a metal's site"], "method": "Plane-wave PAW DFT in our DFT code, in a neutral periodic cell of the ideal crystal, of fixed size, at 0 K, with no zero-point energy or spin–orbit coupling. The learned potential PET-OMat-S 1.0 proposed starting structures, and gives none of the values. r²SCAN relaxed them with quicker settings: a 2×2×2 k-mesh, a smearing of 0.2 eV, coarser grids, larger cores for a host's late metals, and plane waves that fade out around 390 eV. r²SCAN's energies are single points at those structures, on a 6×6×5 mesh (interpolated from a coarser one) with that cutoff at 390 eV and a search for lower electronic and magnetic states, and are extrapolated from a smearing of 0.1 eV to none. PBEsol, RPBE and optB86b-vdW gave single points on the coarse mesh, with spin only where r²SCAN has moments and with those structures stretched to each one's own lattice, and take r²SCAN's correction for the mesh. Tantalum has 13 valence electrons.", "definitions": "A solution energy is that of putting one guest atom in the crystal, and is positive where that costs energy. The guest comes from body-centred cubic Li. A removed host atom joins its own pure element (body-centred cubic Ta; α-rhombohedral B), so energies for different sites aren't for one equilibrium. A relaxation volume is by how much the defect would swell the crystal at a fixed shape (which the bulk modulus also assumes), from the cell's pressure. The strain energy is roughly what that swelling would take off the solution energy, and hasn't been taken off.", "known_errors": "These solution energies haven't been checked against measurements. In tests, a final mesh 1.6 times as dense moved 9 solution energies by 0.03 eV on average (0.9% of their size, and 0.06 eV at most). Cells of twice the size moved 15 solution energies by 0.05 eV on average (1.4% of their size, and 0.19 eV at most). VASP in our DFT code's place moved 9 solution energies by 0.01 eV on average (0.3% of their size, and 0.03 eV at most).", "host": {"name": "TaB₂", "structure": "AlB₂ type", "space_group": "P6/mmm (191)", "r²SCAN lattice constants, Å": [3.09, 3.09, 3.304], "r²SCAN bulk modulus, GPa": 315, "supercell": "192 sites, at least 12.36 Å from their images", "formation energy, eV per atom": {"r²SCAN": -0.68, "PBEsol": -0.71, "RPBE": -0.63, "optB86b-vdW": -0.66}, "r²SCAN mean Bader charges, e": {"Ta": 1.53, "B": -0.76}}, "sites": {"on the Ta site": {"solution energy, eV": {"against pure Ta": {"r²SCAN": -0.76, "PBEsol": -0.32, "RPBE": -0.63, "optB86b-vdW": -0.59}}, "agreement": "r²SCAN, PBEsol, RPBE and optB86b-vdW put it from -0.76 to -0.32 eV, a spread of 58% of r²SCAN's value.", "in r²SCAN": {"guest's nearest atoms' distances, Å": {"B": [2.39, 2.39, 2.39, 2.39, 2.39, 2.39, 2.39, 2.39, 2.39, 2.39, 2.39, 2.39], "Ta": [3.08, 3.08, 3.08, 3.08, 3.08, 3.08]}, "guest's Bader charge, e": 0.88, "guest's Bader volume, Å³": 2.8, "guest's moment, μB": 0.0, "relaxation volume, Å³": -2.6, "those distances in the perfect crystal, Å": {"B": [2.43, 2.43, 2.43, 2.43, 2.43, 2.43, 2.43, 2.43, 2.43, 2.43, 2.43, 2.43], "Ta": [3.09, 3.09, 3.09, 3.09, 3.09, 3.09]}, "guest's distance from the site, Å": 0.0, "largest move of a host atom, Å": 0.04, "strain energy of the fixed cell, eV": 0.0, "atoms around the guest (x y z from it, Å)": "B -1.53 0.88 -1.62; B -1.53 -0.88 -1.62; B 0.00 -1.76 -1.62; B 0.00 1.76 -1.62; B 0.00 1.76 1.62; B -1.53 0.88 1.62; B -1.53 -0.88 1.62; B 1.53 0.88 1.62; B 1.53 0.88 -1.62; B 1.53 -0.88 -1.62; B 0.00 -1.76 1.62; B 1.53 -0.88 1.62; Ta -3.08 0.00 0.00; Ta 3.08 0.00 0.00; Ta -1.54 2.67 0.00; Ta 1.54 2.67 0.00; Ta -1.54 -2.67 0.00; Ta 1.55 -2.67 0.00; Ta 0.00 0.00 -3.32; Ta 0.00 0.00 3.32"}}, "added, as an interstitial": {"solution energy, eV": {"r²SCAN": 5.88, "PBEsol": 6.09, "RPBE": 5.7, "optB86b-vdW": 5.79}, "agreement": "r²SCAN, PBEsol, RPBE and optB86b-vdW put it from 5.70 to 6.09 eV, a spread of 7% of r²SCAN's value.", "in r²SCAN": {"form": "The guest is on a site of B, 0.13 Å from its centre. Empty or shared site: B (1.7 Å from the guest). An atom of B (1.9 Å from the guest) lies off the sites, 1.55 Å from an atom of B. An atom of B (1.9 Å from the guest) lies off the sites, 1.55 Å from an atom of B.", "guest's nearest atoms' distances, Å": {"B": [1.93, 1.93, 1.93, 1.94]}, "guest's moment, μB": 0.0, "relaxation volume, Å³": 15.2, "atoms around the guest (x y z from it, Å)": "B 0.00 -1.77 -0.77; B 0.00 -1.77 0.77; B -1.62 1.06 0.00; B 1.62 1.06 0.00; Ta 0.00 1.94 -1.65; Ta 0.00 1.94 1.66; Ta 1.62 -0.74 -1.84; Ta 1.62 -0.74 1.84; Ta -1.61 -0.74 1.84; Ta -1.61 -0.74 -1.84; B -1.40 -2.48 0.00; B 1.40 -2.48 0.00; B -3.08 0.12 0.00; B 3.08 0.12 0.00; B -1.56 2.81 0.00; B 1.56 2.81 0.00; B 0.00 0.15 -3.32; B 0.00 0.15 3.33; B -3.03 -1.65 0.00; B 3.03 -1.65 0.00", "strain energy of the fixed cell, eV": 0.13}}}, "notes_on_the_results": {"doubts": ["In r²SCAN this ideal crystal would gain by forming vacancies at any chemical potentials, so a real one probably differs from it, and nothing is given for an equilibrium."]}, "run_times": ["r²SCAN relaxation of the perfect supercell, in our DFT code (192 atoms): 106 s on 16 vCPUs (AMD EPYC).", "r²SCAN single points at the full cutoff, on the fine mesh with a search for lower electronic states, and on the coarse mesh, in our DFT code (192 atoms): 793 s on 16 vCPUs (AMD EPYC).", "single points in PBEsol, RPBE, optB86b-vdW, in our DFT code (192 atoms): 202 s on 8 vCPUs (AMD EPYC).", "relaxations of a reference crystal or molecule in each functional, in our DFT code, 8 runs (1 to 36 atoms): 5 to 49 s each on 8 vCPUs (AMD EPYC).", "a search for single sites' forms with the learned potential PET-OMat-S 1.0, which only proposes structures (192 atoms): 106 s on 4 vCPUs (AMD EPYC).", "r²SCAN relaxations of one site, in our DFT code (192 atoms): 129 s on 8 vCPUs (AMD EPYC 9755).", "r²SCAN single points at the full cutoff, on the fine mesh with a search for lower electronic states, and on the coarse mesh, in our DFT code, 6 runs (192 to 193 atoms): 30 to 58 s each on one H100.", "single points in PBEsol, RPBE, optB86b-vdW, in our DFT code, 2 runs (192 to 193 atoms): 10 to 29 s each on one H100.", "a search for forms and paths with the learned potential PET-OMat-S 1.0, which only proposes structures (193 atoms): 2,703 s on 8 vCPUs (AMD EPYC).", "a stretch of the search for the lowest path, which is many r²SCAN relaxations and elastic bands, in our DFT code (193 atoms): 371 s on one H100."]}